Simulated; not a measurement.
{"formula": "In8IrO8", "space_group": "Fm-3m", "property": "orbital make-up of the electronic states", "method": {"name": "r²SCAN, with Löwdin's projections of the states", "program": "our DFT code", "known_error": "In our tests on 61 crystals, our DFT code and VASP agreed within 0.05 eV on a centre and 1 point on a share nine times in ten, but another choice of orbitals often changes a share by 10 to 60% of itself, and typically moves a centre by 0.1 eV, or by 0.3 for an early metal's d and 0.7 for a metal's p."}, "notes": ["Our DFT code projects the states on free atoms' orbitals, made orthogonal by Löwdin's method, and our own script averages over energy, so counts and shares are approximate.", "A shell's centre is the mean energy of the middle 80% of its filled states, over all its element's atoms, and its marks are the means around their 10% and 90% points. Its count includes its share of the bonds, so a formally empty shell has one too.", "What a shell has below the lowest energy that is counted, as in the 2s bands of N, O and F, is left out, so its count can be short.", "Energies are from the Fermi level, and states are counted down to −12 eV, or −17 for In 5s. A shell may have gaps between its marks, so its centre is a mean and needn't be a level. Weight in a distant band can pull a mark far out, and the centre too.", "Densities of states are of both spins, and are converged to about 5%, except beside narrow peaks and in dips. Those at the Fermi level are averaged over about 0.1 eV, so beside a steep edge they take in its tail.", "The rest of the states lies in shells that aren't named, such as most elements' outer s, or in no orbital, as between the atoms. Most metals' empty p shells aren't projected on, so their neighbours' counts and shares take in part of that weight.", "These states are calculated without spin–orbit coupling, which would split In 5p and Ir 5d.", "The remaining notes are on the crystal's structure and ground state.", "Without a U, r²SCAN can turn an insulating oxide or halide with moments into a metal.", "r²SCAN can give a metal moments that are too large, or that the real one lacks, and can choose the wrong order."], "values": {"filled_shells": {"In 5s": {"electrons_per_atom": 0.8, "centre_eV": -4.65, "lower_mark_eV": -6.7, "upper_mark_eV": -0.5}, "In 5p": {"electrons_per_atom": 1.0, "centre_eV": -3.17, "lower_mark_eV": -5.8, "upper_mark_eV": -0.4}, "Ir 5d": {"electrons_per_atom": 8.2, "centre_eV": -1.3, "lower_mark_eV": -2.6, "upper_mark_eV": -0.9}, "O 2p": {"electrons_per_atom": 4.9, "centre_eV": -3.6, "lower_mark_eV": -5.9, "upper_mark_eV": -1.7}}, "states_at_the_fermi_level_per_eV_per_atom": 0.45, "mean_states_per_eV_per_atom_in_ranges_from_the_fermi_level": {"−1.5 to 0 eV": 0.43, "−0.3 to 0 eV": 0.42, "0 to 0.3 eV": 0.18, "0 to 1.5 eV": 0.037}, "shares_at_the_fermi_level_percent": {"In 5p": 38, "O 2p": 32, "In 5s": 26, "Ir 5d": 1, "the rest": 4}, "states_at_the_fermi_level_per_eV_per_atom_of_its_element": {"In 5s": 0.25, "In 5p": 0.37, "Ir 5d": 0.059, "O 2p": 0.31}}, "structure": {"cell": {"a": 10.26}, "sites": [["In", "8c", 0.25, 0.25, 0.25], ["In", "24e", 0.2557, 0, 0], ["Ir", "4a", 0, 0, 0], ["O", "32f", 0.3662, 0.3662, 0.3662]], "relaxed_in": "r²SCAN", "starting_structure": "a guess, made by putting other elements into another crystal's structure, and relaxing or resizing it with learned potentials"}, "ground_state": {"method": "r²SCAN", "program": "our DFT code", "energy_above_hull_meV_per_atom": 47, "magnetic_order": "ferromagnetic", "kind_of_order_is_decided_in_this_method": false}, "notes_on_the_results": {"notes": ["Within 1.5 eV of the Fermi level the density of states, per eV and atom and averaged over about 0.1 eV, is highest (1.32) at −0.95 eV. It stays above half of that from −1.13 to −0.83 eV. Unaveraged, it is under 0.002, as in a gap or a very light band, from about +0.12 to +1.32 eV.", "The remaining notes are on the crystal's structure and ground state.", "The ground state's Fermi level lies less than 0.1 eV below a gap of about 1.0 eV, with 1 hole between them for every 17 atoms."]}, "run_times": {"this_property": ["Our DFT code, r²SCAN single point with density of states (17 atoms, 6×6×6 k-mesh, 11×11×11 k-mesh for the density of states, spin-polarised): 27 s on 16 vCPUs (AMD EPYC)."]}}